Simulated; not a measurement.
{"formula": "AgOsCl6", "space_group": "P4_2/m", "property": "altermagnetism and spin splitting", "method": {"name": "r²SCAN", "program": "dft", "known_error": "Its classing of a given order agreed with a second analysis for all 137 antiferromagnets in our tests, so it is as sure as the calculated order and structure."}, "notes": ["The values leave out spin–orbit coupling.", "The remaining notes are on the crystal's structure and ground state.", "With spin–orbit coupling a gap in r²SCAN is usually too narrow, so it needn't be nearer the real one than the gap without.", "The magnetic orders were compared without spin–orbit coupling, which is strong on Os, and can change which is lowest.", "r²SCAN can choose the wrong magnetic order, or give one to a crystal that really has none."], "caution": "The crystal's structure or ground state is in some doubt; see the notes after the results.", "structure": {"cell": {"a": 6.152, "c": 10.706}, "sites": [["Ag", "2e", 0, 0, 0.25], ["Os", "2c", 0, 0.5, 0], ["Cl", "4j", 0.2332, 0.2087, 0], ["Cl", "8k", 0.2087, 0.6656, 0.1533]], "relaxed_in": "r²SCAN", "starting_structure": "a guess, made by putting other elements into another crystal's structure, and relaxing or resizing it with learned potentials"}, "values": {"is_altermagnet": false, "largest_spin_moment_within_a_sphere_μB": 1.55, "best_other_order_less_best_altermagnet_meV_per_magnetic_atom": -22}, "ground_state": {"method": "r²SCAN", "program": "dft", "energy_above_hull_meV_per_atom": 0, "magnetic_order": "antiferromagnetic"}, "notes_on_the_results": {"notes": ["In the calculated order, spins are opposed in all of the Os–Os pairs at 6.15 Å and in half at 6.90 Å. The real crystal's pattern can be another.", "It isn't an altermagnet, since a translation takes one spin's atoms to the other's, which makes the two spins' bands the same at every k-point. Of the orders that were searched, the best altermagnet lies 22 meV per Os higher. That compares the best order of each sort on the structure and k-points of the search's rougher runs, and so leaves out what each gains by relaxing.", "The remaining notes are on the crystal's structure and ground state.", "The ground state's band edges weren't searched for again with spin–orbit coupling, so its gap with that may be too wide.", "Without a U, the gap in r²SCAN of a compound with moments on an open d shell can be several times too narrow."]}}